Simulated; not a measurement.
{"material": "Fd-3m LaRu₂(111) on R-3c TeO₃(01-12)", "family": "metals on semiconductors and insulators", "design": {"substrate": "TeO3", "film": "LaRu2", "fit": 1}, "method": "One abrupt interface between two stoichiometric slabs in vacuum, at 0 K, with the film strained to the substrate. Indices are on the axes of each space group's standard setting. Each crystal was relaxed beforehand in r²SCAN+rVV10 in VASP. The learned potential PET-MAD ranked its faces and endings, and with D3 chose the arrangement, and but for magnetic metals and some other magnets set the film's thinning and inner displacements and each slab's far face, which DFT holds as they are. r²SCAN+rVV10 in our DFT code (PAW, 480 eV, dipole correction) relaxed up to 6 Å on each side of the interface, and the same atoms of each slab alone, for up to three pairs of endings. The values are those of the pair with the highest work of separation less the cost of its two cuts, which is the potential's less what the bare slabs gain in DFT. Band edges are those of the unstrained bulk crystals in HSE06, plus any spin–orbit shift from r²SCAN in VASP, lined up by the atoms' potentials in each slab's middle, and followed to the interface along any field there.", "check_against_measurements": {"summary": "The barriers were compared with published measurements on 249 pairs, whatever face was measured and with a pair's two barriers related by its measured gap, and were 0.45 eV off for electrons and 0.53 for holes (root mean square), with the largest misses on wide gaps. Their differences between two substrates under one metal beat predicting none, though for electrons only narrowly without the gaps of over 5 eV, but those between two metals on one substrate didn't: they were 0.44 eV off against 0.38, though 70% of those measured at 0.2 eV or more had the right sign. The works were compared with those of 62 pairs, mostly from liquid drops on ceramics or glass and then raised by 28% (the median by which the solid metals' calculated surface energies exceed their liquids' measured surface tensions), and were 0.76 J/m² too high on average, most of all on nitrides, SiC and diamond, and their differences were worse than predicting none (1.04 against 0.54 J/m²). The dipole is unchecked. Where two metals' barriers were calculated to differ by 0.65 eV or more, the measured difference was typically a third of that, so a ranking of metals is the calculation's, and may not hold in real contacts. The 25 electron barriers that were calculated at 0.6 eV or less, with 1.5 eV or more for holes, were 0.5 eV too low on average. About a fifth of the library was added after this comparison: most of its magnets, ordered alloys and semimetals, every crystal of over 24 atoms, and those with Pr, Nd or a noble gas. Eleven electron barriers with those metals, seven of them Cr's, were then 0.77 eV off, or 0.43 without Cr on BN, which was 2.2 eV too low. Three more were stopped unfinished.", "properties": {"electron barrier": {"bar": "missed, with an error in a change of substrate of 0.63 eV, against a bar of 0.40 and 1.31 for predicting no change", "least_change_taken_as_resolved": "0.65 eV"}, "hole barrier": {"bar": "missed, with an error in a change of substrate of 0.80 eV, against a bar of 0.40 and 1.71 for predicting no change", "least_change_taken_as_resolved": "0.8 eV"}}, "failed": {"a barrier's change between two metals on one substrate": "an error of 0.44 eV, against a bar of 0.40 and 0.38 for predicting no change", "work of separation": "an error in a change of 1.04 J/m², against a bar of 0.45 and 0.54 for predicting no change"}}, "known_limit": "Against measurements of liquid metals on crystals with a gap, this method's works of separation did worse than predicting no change. They are those of ideal, clean faces, and can be many times the measured ones, above all on diamond, SiC and nitrides. Our DFT code often warns that a k-mesh, which is shifted off Γ, lacks the crystal's symmetry. For 107 bulk crystals with that warning, the HSE06 gaps were within 0.1 eV of VASP's. Its effect on the slabs is untested.", "warnings": ["Nothing tests how far the two crystals would react in time, or whether this interface could be grown. Other faces, endings or oxygen contents can give very different values."], "caution": "Some of these results are doubtful; see the notes after them.", "substrate": {"formula": "TeO3", "space_group": "R-3c", "lattice_lengths_A": [4.883, 4.883, 13.041], "face": "(01-12)", "cells_in_the_ending": 1, "outer_planes_before_relaxing": "O, O₂ at 1.3 Å, Te₂ at 1.8 Å, O₂ at 2.3 Å (the cut goes through a plane of O₂, and leaves it partly filled, with O)", "on_the_relaxed_bare_face": "each element's outermost atom lies at a depth of 0.0 Å for O and 1.7 Å for Te", "hse06_gap_eV": 3.15, "r2scan_rvv10_gap_without_spin_orbit_coupling_eV": 2.13, "spin_orbit_coupling_included": true, "bare_ionisation_energy_eV": 11.22, "bare_electron_affinity_eV": 8.07}, "film": {"formula": "LaRu2", "space_group": "Fd-3m", "lattice_lengths_A": [7.657, 7.657, 7.657], "face": "(111)", "cells_in_the_ending": 1, "outer_planes_before_relaxing": "Ru, La at 0.6 Å, Ru₃ at 2.2 Å", "on_the_relaxed_bare_face": "each element's outermost atom lies at a depth of 0.0 Å for La and 0.0 Å for Ru", "note": "The lattice lengths are the unstrained crystal's, and the bare levels the strained film's.", "bare_work_function_eV": 2.84}, "fit": "2 cells of LaRu₂(111) on 2 of TeO₃(01-12), with [10-1] along [01-1-1], in 50.6 Å² and 132 atoms; the film is strained by +4.1% and −4.3% in the plane and +0.7% along its normal", "values": {"electron_barrier_eV": -0.19, "hole_barrier_eV": 3.33, "work_of_separation_J_per_m2": 4.57, "shortest_distance_across_A": 2.1, "interface_dipole_eV": -5.04}, "standard_errors": {"electron_barrier_eV": 0.2, "hole_barrier_eV": 0.2, "interface_dipole_eV": 0.2}, "definitions": {"electron_barrier_eV": "The substrate's conduction edge less the Fermi level.", "hole_barrier_eV": "The Fermi level less the substrate's valence edge.", "work_of_separation_J_per_m2": "The energy to part the interface into two relaxed slabs, with the film still strained.", "shortest_distance_across_A": "The shortest distance between an atom of the substrate and one of the film.", "interface_dipole_eV": "How far joining raises the film's levels against the substrate's, from where a common vacuum level puts them.", "standard_errors": "Rough allowances for tied endings, a field in a slab, charge in r²SCAN's bands or a semimetal's gap on the k-mesh. They aren't statistical, and leave out the method's own error."}, "search": ["the learned potential PET-MAD, with D3's dispersion, relaxed 32 placings of 2 pairs of endings, and has a work of separation of 4.88 J/m² for this one", "TeO₃ ends, before relaxing and in one cell of its face, in O, O₂ at 1.3 Å, Te₂ at 1.8 Å, O₂ at 2.3 Å (the cut goes through a plane of O₂, and leaves it partly filled, with O)", "LaRu₂ ends, before relaxing and in one cell of its face, in Ru, La at 0.6 Å, Ru₃ at 2.2 Å"], "other_endings": ["in the same DFT with LaRu₂ ending in La, Ru₃ at 1.7 Å, which ranks 0.47 J/m² behind: electron barrier −0.04 eV, hole barrier 3.19 eV, dipole −5.91 eV and work of separation 4.11 J/m², with a bare work function of 2.12 eV for LaRu₂ and Ru–O nearest across (its joined cell's furthest atom, of Ru, moved 1.55 Å; less sure, for charge in r²SCAN's own bands, a negative barrier, states deep in a bare slab's gap and a rearranged joined cell)"], "bonding": "shortest distance across 2.10 Å (Ru–O, the film's atom first); contacts within 1.17 times their covalent radii and 0.7 Å of both atoms' shortest: Ru–O 5.9 per nm² at 2.10–2.14 Å, La–O 9.9 per nm² at 2.32–2.50 Å", "structure": {"cell_A": [[0.0, 5.181, 0.0], [-9.766, 0.0, 0.0], [0.0, 0.0, 48.0]], "symbols": "O O O Te Te O O O O O O Te Te O O O O O O Te Te O O O O O O Te Te O O O O O O Te Te O O O O O O Te Te O O O O O O Te Te O O O O O O Te Te O O O O O O Te Te O O O O O O Te Te O O O O O O Te Te O O O O O O Te Te O O O La Ru Ru Ru La Ru La Ru Ru Ru La Ru La Ru Ru Ru La Ru La Ru Ru Ru La Ru La Ru Ru Ru La Ru La Ru Ru Ru La Ru", "substrate_atoms": 96, "positions_from_the_learned_potential_A": [[-3.07, 4.13, 6.55], [-0.75, 5.04, 7.82], [-1.41, 2.42, 7.72], [-2.43, 4.05, 8.22], [-4.9, 1.45, 8.57], [-3.97, 3.06, 8.95], [-3.23, 0.57, 8.86], [-0.8, 1.29, 10.26], [-1.75, 3.9, 10.09], [-3.31, 2.1, 11.43], [-4.03, 4.71, 11.41], [-4.88, 1.15, 12.0], [-2.44, 3.75, 11.92], [-1.56, 0.19, 12.48], [-0.88, 2.78, 12.48], [-3.13, 3.6, 13.75], [-4.2, 1.01, 13.75], [-0.88, 4.43, 15.03], [-1.56, 1.84, 15.03], [-2.44, 3.46, 15.53], [-4.88, 0.87, 15.53], [-4.01, 2.49, 16.03], [-3.32, 5.08, 16.03], [-0.69, 0.72, 17.3], [-1.76, 3.31, 17.3], [-3.32, 1.55, 18.58], [-4.01, 4.14, 18.58], [-4.88, 0.58, 19.08], [-2.44, 3.17, 19.08], [-1.56, 4.79, 19.58], [-0.88, 2.2, 19.58], [-3.13, 3.02, 20.85], [-4.2, 0.43, 20.85], [-0.88, 3.85, 22.13], [-1.56, 1.26, 22.13], [-2.45, 2.89, 22.59], [-4.88, 0.3, 22.63], [-4.0, 1.92, 23.17], [-3.3, 4.51, 23.16], [-0.71, 0.21, 24.5], [-1.69, 2.75, 24.42], [-3.14, 0.63, 25.48], [-4.2, 3.28, 25.39], [-4.72, 4.98, 26.15], [-2.63, 2.41, 26.0], [-1.48, 4.28, 26.82], [-0.3, 1.43, 27.46], [-4.05, 4.29, 27.9], [-7.96, 4.13, 6.55], [-5.63, 5.04, 7.82], [-6.3, 2.42, 7.72], [-7.31, 4.05, 8.22], [-0.01, 1.45, 8.57], [-8.86, 3.06, 8.95], [-8.12, 0.57, 8.86], [-5.68, 1.29, 10.26], [-6.63, 3.9, 10.09], [-8.2, 2.1, 11.43], [-8.91, 4.71, 11.41], [-9.76, 1.15, 12.0], [-7.32, 3.75, 11.92], [-6.45, 0.19, 12.48], [-5.76, 2.78, 12.48], [-8.01, 3.6, 13.75], [-9.08, 1.01, 13.75], [-5.76, 4.43, 15.03], [-6.45, 1.84, 15.03], [-7.32, 3.46, 15.53], [0.0, 0.87, 15.53], [-8.89, 2.49, 16.03], [-8.2, 5.08, 16.03], [-5.57, 0.72, 17.3], [-6.64, 3.31, 17.3], [-8.2, 1.55, 18.58], [-8.89, 4.14, 18.58], [0.0, 0.58, 19.08], [-7.32, 3.17, 19.08], [-6.45, 4.79, 19.58], [-5.76, 2.2, 19.58], [-8.01, 3.02, 20.85], [-9.08, 0.43, 20.85], [-5.76, 3.85, 22.13], [-6.45, 1.26, 22.13], [-7.33, 2.88, 22.62], [-9.76, 0.3, 22.63], [-8.9, 1.93, 23.18], [-8.19, 4.51, 23.18], [-5.58, 0.21, 24.48], [-6.62, 2.75, 24.47], [-8.08, 0.74, 25.53], [-9.06, 3.35, 25.56], [-9.64, 5.07, 26.2], [-7.45, 2.5, 26.15], [-6.4, 4.28, 26.75], [-5.2, 1.39, 27.25], [-8.84, 4.48, 27.97], [-7.62, 3.4, 41.45], [-0.34, 4.25, 39.92], [-0.22, 1.6, 39.89], [-7.58, 0.47, 39.97], [-7.57, 2.91, 38.2], [-1.06, 2.87, 37.74], [-9.23, 0.3, 37.11], [-1.92, 1.6, 35.46], [-1.92, 4.19, 35.46], [-9.25, 2.9, 35.45], [-9.29, 0.32, 33.79], [-7.67, 2.9, 33.37], [-1.23, 2.81, 32.54], [-8.36, 1.84, 30.99], [-8.64, 4.26, 31.25], [-1.41, 0.29, 31.03], [-1.28, 3.21, 28.86], [-9.54, 0.65, 29.34], [-2.74, 0.81, 41.45], [-5.22, 1.66, 39.92], [-5.1, 4.19, 39.89], [-2.7, 3.06, 39.97], [-2.69, 0.32, 38.2], [-5.94, 0.28, 37.74], [-4.34, 2.89, 37.11], [-6.81, 4.19, 35.46], [-6.8, 1.6, 35.46], [-4.36, 0.31, 35.45], [-4.4, 2.85, 33.71], [-2.8, 0.22, 33.34], [-6.06, 0.27, 32.56], [-3.71, 4.2, 30.98], [-3.68, 1.42, 30.84], [-6.17, 2.78, 30.87], [-6.45, 0.01, 28.89], [-4.57, 2.66, 29.06]], "relaxed_positions_A": [[-3.07, 4.13, 6.55], [-0.75, 5.04, 7.82], [-1.41, 2.42, 7.72], [-2.43, 4.05, 8.22], [-4.9, 1.45, 8.57], [-3.97, 3.06, 8.95], [-3.23, 0.57, 8.86], [-0.8, 1.29, 10.26], [-1.75, 3.9, 10.09], [-3.31, 2.1, 11.43], [-4.03, 4.71, 11.41], [-4.88, 1.15, 12.0], [-2.44, 3.75, 11.92], [-1.56, 0.19, 12.48], [-0.88, 2.78, 12.48], [-3.13, 3.6, 13.75], [-4.2, 1.01, 13.75], [-0.88, 4.43, 15.03], [-1.56, 1.84, 15.03], [-2.44, 3.46, 15.53], [-4.88, 0.87, 15.53], [-4.01, 2.49, 16.03], [-3.32, 5.08, 16.03], [-0.69, 0.72, 17.3], [-1.76, 3.31, 17.3], [-3.32, 1.55, 18.58], [-4.01, 4.14, 18.58], [-4.88, 0.58, 19.08], [-2.44, 3.17, 19.08], [-1.56, 4.79, 19.58], [-0.88, 2.2, 19.58], [-3.13, 3.02, 20.85], [-4.2, 0.43, 20.85], [-0.88, 3.85, 22.13], [-1.56, 1.26, 22.13], [-2.44, 2.88, 22.62], [-4.88, 0.29, 22.64], [-4.01, 1.91, 23.12], [-3.3, 4.51, 23.11], [-0.71, 0.2, 24.41], [-1.75, 2.71, 24.43], [-3.18, 0.68, 25.47], [-4.18, 3.35, 25.36], [-4.74, 5.0, 26.13], [-2.65, 2.43, 26.08], [-1.47, 4.22, 26.67], [-0.57, 1.51, 27.04], [-3.92, 4.37, 27.81], [-7.96, 4.13, 6.55], [-5.63, 5.04, 7.82], [-6.3, 2.42, 7.72], [-7.31, 4.05, 8.22], [-0.01, 1.45, 8.57], [-8.86, 3.06, 8.95], [-8.12, 0.57, 8.86], [-5.68, 1.29, 10.26], [-6.63, 3.9, 10.09], [-8.2, 2.1, 11.43], [-8.91, 4.71, 11.41], [-9.76, 1.15, 12.0], [-7.32, 3.75, 11.92], [-6.45, 0.19, 12.48], [-5.76, 2.78, 12.48], [-8.01, 3.6, 13.75], [-9.08, 1.01, 13.75], [-5.76, 4.43, 15.03], [-6.45, 1.84, 15.03], [-7.32, 3.46, 15.53], [0.0, 0.87, 15.53], [-8.89, 2.49, 16.03], [-8.2, 5.08, 16.03], [-5.57, 0.72, 17.3], [-6.64, 3.31, 17.3], [-8.2, 1.55, 18.58], [-8.89, 4.14, 18.58], [0.0, 0.58, 19.08], [-7.32, 3.17, 19.08], [-6.45, 4.79, 19.58], [-5.76, 2.2, 19.58], [-8.01, 3.02, 20.85], [-9.08, 0.43, 20.85], [-5.76, 3.85, 22.13], [-6.45, 1.26, 22.13], [-7.32, 2.88, 22.63], [-9.76, 0.29, 22.62], [-8.89, 1.92, 23.13], [-8.19, 4.51, 23.13], [-5.58, 0.19, 24.44], [-6.64, 2.75, 24.46], [-8.09, 0.77, 25.5], [-9.0, 3.44, 25.52], [-9.67, 5.11, 26.12], [-7.46, 2.51, 26.15], [-6.34, 4.19, 26.82], [-5.35, 1.38, 27.05], [-8.95, 4.8, 27.94], [-8.02, 3.81, 41.43], [-0.74, 4.66, 39.9], [-0.62, 2.01, 39.87], [-7.98, 0.88, 39.95], [-7.98, 3.32, 38.19], [-1.47, 3.28, 37.72], [-9.63, 0.71, 37.09], [-2.33, 2.01, 35.44], [-2.32, 4.6, 35.44], [-9.65, 3.31, 35.43], [-9.79, 0.74, 33.74], [-8.25, 3.25, 33.32], [-1.74, 3.39, 32.57], [-8.9, 2.35, 30.89], [-9.11, 4.69, 31.07], [-1.71, 0.95, 30.88], [-1.77, 3.8, 28.94], [-9.92, 1.09, 29.1], [-3.14, 1.21, 41.43], [-5.62, 2.07, 39.9], [-5.51, 4.6, 39.87], [-3.1, 3.47, 39.95], [-3.09, 0.73, 38.19], [-6.35, 0.69, 37.72], [-4.75, 3.3, 37.09], [-7.21, 4.6, 35.44], [-7.2, 2.01, 35.44], [-4.77, 0.72, 35.43], [-4.91, 3.3, 33.72], [-3.37, 0.78, 33.33], [-6.63, 0.66, 32.56], [-4.2, 4.62, 31.0], [-4.05, 1.75, 30.89], [-6.63, 3.15, 30.86], [-6.78, 0.38, 28.83], [-4.96, 3.12, 29.15]], "largest_force_eV_per_A": 0.05}, "notes_on_the_results": {"warnings": ["Alone, the slab of TeO₃ has states deep in its gap, as a face that isn't fully reconstructed does. Its bare levels, the dipole and the work may therefore be far from a real surface's, and so may the line-up where the crystals hardly bond.", "The Fermi level has reached r²SCAN's own conduction band, whose carriers hold it back, so the barriers are less sure. The edges are read just behind the relaxed atoms.", "A negative barrier's size isn't reliable, since the edges were corrected after the charge had settled, and the k-mesh misses the band's extremum. It means that there is little or no barrier, and that the other is about the gap.", "The crystals have begun to react or mix, and the values include that. These atoms have lost at least half of their shortest bonds to their own crystal, and are bonded to the other: 1 O of TeO₃ (from Te to La)."]}, "run_times": ["structure search with the learned potential PET-MAD and D3 (132 atoms): 349 s on 16 vCPUs (Intel Xeon).", "r²SCAN+rVV10 potentials and edges of a bulk crystal in our DFT code (8 atoms): 7 s on 16 vCPUs (Intel Xeon).", "HSE06 band edges of a bulk crystal in our DFT code (8 atoms): 11 s on 16 vCPUs (AMD EPYC).", "r²SCAN+rVV10 relaxation of a slab in our DFT code, 4 runs (96 to 132 atoms): 236 to 1,247 s each on 16 vCPUs (Intel Xeon).", "r²SCAN+rVV10 single point of a slab in our DFT code, 3 runs (96 to 132 atoms): 122 to 365 s each on 16 vCPUs (AMD EPYC, Intel Xeon).", "r²SCAN+rVV10 relaxation of a slab in our DFT code, 2 runs (36 atoms): 199 to 287 s each on 16 vCPUs (Intel Xeon).", "r²SCAN+rVV10 single point of a slab in our DFT code, 2 runs (36 atoms): 146 to 238 s each on 16 vCPUs (Intel Xeon)."]}